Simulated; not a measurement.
{"subject": "Diffusion of O along the Σ13 (31-40)[0001] symmetric tilt boundary of Ru (hcp)", "series": ["Solutes and the host's own atoms diffusing along the Σ13 (31-40)[0001] symmetric tilt boundary of Ru (hcp), in which the moving element changes", "Diffusion of O along grain boundaries of Ru (hcp), in which the boundary changes", "Diffusion of O along the Σ13 (31-40)[0001] symmetric tilt boundary of metals, in which the host changes"], "method": "Plane-wave PAW r²SCAN, at a cutoff of 540 eV, with no spin–orbit coupling, zero-point energy, tunnelling or entropy. The periodic cell has 144 sites and one defect, 8.5 Å from its images. Its size is fixed, as are the atoms at its second boundary, 12.0 Å away. The perfect crystal's cell has 96 sites, and meshes that are about as dense. A learned potential proposed the defect's forms and the hops between them, some of several atoms at once, within about 4.5 Å of the boundary. An optimiser of ours then relaxed on r²SCAN's forces the forms that might be lowest, and the forms and saddles of the lowest routes, aiming at 0.03 eV/Å, on 5 k-points and with a Gaussian smearing of 0.25 eV. Those runs had no spin. Each relaxed hop was traced from end to end, in steps that move no atom by more than about 1 Å, so a short one may have no points but its ends and its top. No frequencies were calculated. Each energy is a single point on 30 k-points, with a search for lower electronic states, extrapolated from a smearing of 0.15 eV. There the program solves a few k-points and interpolates to the rest, and the search's trials take a coarser mesh. The other methods are such single points on r²SCAN's deciding structures, on 30 k-points, scaled to their own volume of Ru: PBEsol (510 eV, lengths × 0.9954) and RPBE (510 eV, lengths × 1.0116). Lengths, charges and moments are r²SCAN's. A route is a chain of hops that carries O on without end, at least partly along the named direction, and its migration barrier is its highest point over that defect's lowest form. Each activation energy counts from the lowest state in its own cell, so where the boundary binds the mover it can have a higher one than the crystal and still carry more. An activation energy adds the cost of forming that defect from the lowest state of O in the same cell, with the host's atoms taken from or given to the perfect crystal. O was made to travel only as an interstitial.", "known_errors": "In random cases without a gap, a second search, twice as hard and on another potential, changed the easiest direction's value by 0.03 eV on average (2% of the mean value), and by over 0.1 eV in 4 of 32, and the other direction's by 0.02 eV on average (1% of the mean value), and by over 0.1 eV in 3 of 32. In tests, mostly of metals' grain boundaries, a new search in a cell of about twice the area changed the easiest direction's value by 0.15 eV on average (8% of the mean value), and by over 0.1 eV in 7 of 12, and the other direction's by 0.13 eV on average (6% of the mean value), and by over 0.1 eV in 3 of 11. One ordered boundary or interface at 0 K isn't a real one, which is more disordered and has many routes.", "lab_check": "This sort missed its lab check, of activation energies in metals. Differences between guests in one metal were off by 0.41 eV, or 148% of their measured size. Differences between metals' self-diffusion were off by 0.50 eV, or 54% of their measured size. Most guests' measurements are of the triple product, which includes segregation, and were compared with the route's top over the guest in the perfect crystal. The median of three of our higher-energy boundaries stood for a polycrystal. Each was taken in its easiest direction, though a real polycrystal needs the harder ones too.", "clean_boundary": {"method": "r²SCAN", "crystal": "hcp", "sigma": 13, "disorientation_deg": 27.8, "work_of_separation_J_m2": 5.06, "roomiest_hole_radius_A": 1.99, "roomiest_hole_radius_in_the_bulk_A": 1.89, "repeat_in_coincidence_cells": 1, "found_by": "A search of 13,219 trials on interatomic potentials, ranked by the learned PET-MAD, varied the grains' slide, the boundary's number of atoms and its repeat, at the crystal's composition. r²SCAN relaxed the lowest candidates, and this is the lowest of those that ended soundly, or the simplest that ties with it."}, "in_the_perfect_crystal": [{"defect": "O on a site", "searched": {"PET-MAD": {"starts": 5, "forms": 1}, "r²SCAN": {"forms": 1}}, "forms": [{"form": "A", "O": {"neighbours_A": {"Ru": [1.97, 1.97, 1.97]}, "next_atom_beyond_those_A": 2.92, "Voronoi_volume_A3": 13.0, "from_the_nearest_Ru_site_A": 1.0, "Bader_charge_e": -0.89}, "over_the_lowest_form_eV": {"r²SCAN": 0.0}}], "lowest_form_over_the_lowest_state_of_O_here_eV": {"r²SCAN": 0.29, "PBEsol": 0.32, "RPBE": 0.17}}, {"defect": "O as an interstitial", "searched": {"PET-MAD": {"starts": 23, "forms": 2, "paths": 17}, "r²SCAN": {"forms": 2, "paths": 1, "further_tops_looked_at": 1}}, "forms": [{"form": "A", "O": {"neighbours_A": {"Ru": [1.87, 1.9, 1.91, 1.91]}, "next_atom_beyond_those_A": 2.8, "Voronoi_volume_A3": 9.8, "Bader_charge_e": -0.98}, "over_the_lowest_form_eV": {"r²SCAN": 0.0}}, {"form": "B", "O": {"neighbours_A": {"Ru": [1.97, 1.97, 1.97, 2.15, 2.15, 2.15]}, "next_atom_beyond_those_A": 3.27, "Voronoi_volume_A3": 8.8, "Bader_charge_e": -1.05}, "over_the_lowest_form_eV": {"r²SCAN": 0.46}}], "lowest_form_over_the_lowest_state_of_O_here_eV": {"r²SCAN": 0.0, "PBEsol": 0.0, "RPBE": 0.0}, "main_hops": [{"hop": 1, "between_forms": ["B", "B"], "atoms_that_move_A": [["O", 2.13]], "O_at_the_top": {"neighbours_A": {"Ru": [1.84, 1.84, 1.84]}, "next_atom_beyond_those_A": 2.68, "Voronoi_volume_A3": 9.6, "Bader_charge_e": -0.95}, "top_over_its_two_ends_eV": {"r²SCAN": [0.67, 0.67]}, "top_over_the_lowest_form_eV": {"r²SCAN": 1.13}}], "lowest_route_in_any_direction": {"hops_in_a_repeat": 2, "repeat_A": 4.26, "highest_hop": 1, "migration_barrier_eV": {"r²SCAN": 1.13, "PBEsol": 1.04, "RPBE": 0.99}}}], "at_the_boundary": [{"defect": "O on a site", "searched": {"PET-MAD": {"starts": 29, "forms": 15}, "r²SCAN": {"forms": 2}}, "forms": [{"form": "A", "O": {"height_A": 0.14, "neighbours_A": {"Ru": [2.06, 2.06, 2.07, 2.2, 2.44]}, "next_atom_beyond_those_A": 3.02, "Voronoi_volume_A3": 12.6, "from_the_nearest_Ru_site_A": 1.2, "Bader_charge_e": -0.98}, "over_the_lowest_form_eV": {"r²SCAN": 0.0}}], "lowest_form_over_the_lowest_state_of_O_here_eV": {"r²SCAN": 0.58, "PBEsol": 0.7, "RPBE": 0.55}}, {"defect": "O as an interstitial", "searched": {"PET-MAD": {"starts": 77, "forms": 22, "paths": 187}, "r²SCAN": {"forms": 5, "paths": 6, "further_tops_looked_at": 3}}, "forms": [{"form": "A", "O": {"height_A": 0.6, "neighbours_A": {"Ru": [1.97, 1.99, 2.0, 2.15]}, "next_atom_beyond_those_A": 2.5, "Voronoi_volume_A3": 10.5, "Bader_charge_e": -0.97}, "over_the_lowest_form_eV": {"r²SCAN": 0.0}}, {"form": "B", "O": {"height_A": 0.84, "neighbours_A": {"Ru": [1.95, 1.98, 2.04, 2.05]}, "next_atom_beyond_those_A": 2.51, "Voronoi_volume_A3": 10.8, "Bader_charge_e": -0.99}, "over_the_lowest_form_eV": {"r²SCAN": 0.04}}, {"form": "C", "O": {"height_A": 0.56, "neighbours_A": {"Ru": [2.0, 2.0, 2.03, 2.11, 2.4, 2.5]}, "next_atom_beyond_those_A": 3.0, "Voronoi_volume_A3": 10.3, "Bader_charge_e": -1.02}, "over_the_lowest_form_eV": {"r²SCAN": 0.75}}], "lowest_form_over_the_lowest_state_of_O_here_eV": {"r²SCAN": 0.0, "PBEsol": 0.0, "RPBE": 0.0}, "main_hops": [{"hop": 1, "between_forms": ["A", "B"], "atoms_that_move_A": [["O", 1.66]], "O_at_the_top": {"height_A": 0.06, "neighbours_A": {"Ru": [1.91, 1.93, 1.93, 2.21]}, "next_atom_beyond_those_A": 2.74, "Voronoi_volume_A3": 11.1, "Bader_charge_e": -0.97}, "top_over_its_two_ends_eV": {"r²SCAN": [0.53, 0.48]}, "top_over_the_lowest_form_eV": {"r²SCAN": 0.53}}, {"hop": 2, "between_forms": ["A", "A"], "atoms_that_move_A": [["O", 1.52]], "O_at_the_top": {"height_A": 0.76, "neighbours_A": {"Ru": [2.03, 2.06, 2.08]}, "next_atom_beyond_those_A": 2.39, "Voronoi_volume_A3": 10.3, "Bader_charge_e": -1.0}, "top_over_its_two_ends_eV": {"r²SCAN": [0.56, 0.56]}, "top_over_the_lowest_form_eV": {"r²SCAN": 0.56}}, {"hop": 3, "between_forms": ["B", "B"], "atoms_that_move_A": [["O", 1.38]], "O_at_the_top": {"height_A": 0.75, "neighbours_A": {"Ru": [1.95, 1.97, 2.03, 2.18, 2.44, 2.46]}, "next_atom_beyond_those_A": 2.98, "Voronoi_volume_A3": 10.6, "Bader_charge_e": -1.02}, "top_over_its_two_ends_eV": {"r²SCAN": [0.78, 0.78]}, "top_over_the_lowest_form_eV": {"r²SCAN": 0.83}}, {"hop": 4, "between_forms": ["B", "C"], "atoms_that_move_A": [["O", 1.01]], "O_at_the_top": {"height_A": 0.79, "neighbours_A": {"Ru": [1.93, 1.96, 2.03]}, "next_atom_beyond_those_A": 2.49, "Voronoi_volume_A3": 11.2, "Bader_charge_e": -0.99}, "top_over_its_two_ends_eV": {"r²SCAN": [0.82, 0.12]}, "top_over_the_lowest_form_eV": {"r²SCAN": 0.87}}, {"hop": 5, "between_forms": ["A", "C"], "atoms_that_move_A": [["O", 3.49]], "O_at_the_top": {"height_A": 0.64, "neighbours_A": {"Ru": [1.88, 1.9, 1.91]}, "next_atom_beyond_those_A": 2.61, "Voronoi_volume_A3": 11.3, "Bader_charge_e": -0.97}, "top_over_its_two_ends_eV": {"r²SCAN": [1.67, 0.92]}, "top_over_the_lowest_form_eV": {"r²SCAN": 1.67}}], "lowest_route_along_[0001]": {"hops_in_a_repeat": 4, "repeat_A": {"[0001]": 4.26, "[5-720]": 0.0}, "highest_hop": 3, "migration_barrier_eV": {"r²SCAN": 0.83, "PBEsol": 0.95, "RPBE": 0.78}}, "lowest_route_along_[5-720]": {"hops_in_a_repeat": 6, "repeat_A": {"[0001]": 0.0, "[5-720]": 9.75}, "highest_hop": 5, "migration_barrier_eV": {"r²SCAN": 1.67, "PBEsol": 1.79, "RPBE": 1.52}}}], "result": {"in the perfect crystal": {"carried_in_r²SCAN_by": "O as an interstitial", "activation_energy_eV": {"r²SCAN": 1.13, "PBEsol": 1.04, "RPBE": 0.99}}, "along [0001]": {"carried_in_r²SCAN_by": "O as an interstitial", "activation_energy_eV": {"r²SCAN": 0.83, "PBEsol": 0.95, "RPBE": 0.78}}, "along [5-720]": {"carried_in_r²SCAN_by": "O as an interstitial", "activation_energy_eV": {"r²SCAN": 1.67, "PBEsol": 1.79, "RPBE": 1.52}}, "segregation_energy_eV_negative_if_bound": {"r²SCAN": -1.84, "PBEsol": -1.99, "RPBE": -1.72}, "easiest_top_over_the_lowest_state_in_the_perfect_crystal_eV": {"r²SCAN": -1.01, "PBEsol": -1.04, "RPBE": -0.94}, "easiest_direction_less_the_perfect_crystal_eV": {"r²SCAN": -0.31, "PBEsol": -0.08, "RPBE": -0.21}, "agreement": "The methods agree on the sign. In r²SCAN, PBEsol and RPBE the activation energy is lower along the boundary. They span 0.23 eV, or 74% of the largest.", "with_the_segregation_energy_counted": {"about": "That difference plus the segregation energy is the change in the activation energy of the flux of O, while it's dilute and in equilibrium with the perfect crystal. A strongly bound one soon fills its sites, and then gains less.", "easiest_direction_less_the_perfect_crystal_eV": {"r²SCAN": -2.15, "PBEsol": -2.08, "RPBE": -1.93}, "agreement": "The methods agree on the sign. In r²SCAN, PBEsol and RPBE that flux has a lower activation energy along the boundary. They span 0.22 eV, or 10% of the largest."}, "log10_rates": {"about": "The common logarithm of (kT/h) exp(−E/kT), per second, with that activation energy as E. The prefactor is assumed, and entropies and correlation are left out, so it may be off by a few powers of ten.", "at_100_C": {"easiest direction": {"r²SCAN": 1.7, "PBEsol": 0.1, "RPBE": 2.4, "spread": 2.3}, "perfect crystal": {"r²SCAN": -2.4, "PBEsol": -1.2, "RPBE": -0.5, "spread": 1.9}}, "at_400_C": {"easiest direction": {"r²SCAN": 6.9, "PBEsol": 6.0, "RPBE": 7.3, "spread": 1.3}, "perfect crystal": {"r²SCAN": 4.7, "PBEsol": 5.4, "RPBE": 5.7, "spread": 1.0}}}}, "structures": {"of": "O as an interstitial, at the boundary, relaxed in r²SCAN", "cell_A": [[8.5247, 0.0, 0.0], [4.2623, 9.7498, 0.0], [0.0, 0.0, 23.9904]], "boundary_at_z_A": 12.0, "symbols": "Ru Ru Ru Ru Ru Ru Ru Ru Ru Ru Ru Ru Ru Ru Ru Ru Ru Ru Ru Ru Ru Ru Ru Ru Ru Ru Ru Ru Ru Ru Ru Ru Ru Ru Ru Ru Ru Ru Ru Ru Ru Ru Ru Ru Ru Ru Ru Ru Ru Ru Ru Ru Ru Ru Ru Ru Ru Ru Ru Ru Ru Ru Ru Ru Ru Ru Ru Ru Ru Ru Ru Ru Ru Ru Ru Ru Ru Ru Ru Ru Ru Ru Ru Ru Ru Ru Ru Ru Ru Ru Ru Ru Ru Ru Ru Ru Ru Ru Ru Ru Ru Ru Ru Ru Ru Ru Ru Ru Ru Ru Ru Ru Ru Ru Ru Ru Ru Ru Ru Ru Ru Ru Ru Ru Ru Ru Ru Ru Ru Ru Ru Ru Ru Ru Ru Ru Ru Ru Ru Ru Ru Ru Ru Ru O", "lowest_form_A": [[3.2, 2.25, 0.56], [1.07, 8.08, 0.67], [3.2, 9.56, 0.87], [1.07, 5.43, 0.98], [3.2, 6.9, 1.82], [1.07, 2.8, 1.96], [1.07, 7.67, 22.03], [3.2, 2.03, 22.17], [1.07, 0.56, 23.01], [3.2, 4.69, 23.12], [1.07, 3.2, 23.32], [3.2, 7.13, 23.43], [7.46, 2.25, 0.56], [5.33, 8.08, 0.67], [7.46, 9.56, 0.87], [5.33, 5.43, 0.98], [7.46, 6.9, 1.82], [5.33, 2.8, 1.96], [5.33, 7.67, 22.03], [7.46, 2.03, 22.17], [5.33, 0.56, 23.01], [7.46, 4.69, 23.12], [5.33, 3.2, 23.32], [7.46, 7.13, 23.43], [3.19, 4.31, 2.21], [1.06, 0.19, 2.48], [3.19, 1.64, 3.04], [1.06, 7.29, 3.23], [3.19, 8.8, 3.57], [1.06, 4.68, 3.74], [3.19, 6.15, 4.31], [1.06, 2.05, 4.52], [3.19, 3.56, 4.85], [1.06, 9.19, 5.07], [3.18, 0.92, 5.61], [1.05, 6.56, 5.81], [3.18, 8.06, 6.17], [1.05, 3.94, 6.36], [3.18, 5.43, 6.9], [1.05, 1.31, 7.12], [3.18, 2.82, 7.45], [1.04, 8.46, 7.66], [3.18, 0.19, 8.23], [1.05, 5.82, 8.4], [3.18, 7.34, 8.75], [1.05, 3.23, 8.94], [3.19, 4.67, 9.5], [1.06, 0.55, 9.74], [3.18, 2.08, 10.03], [1.02, 7.7, 10.15], [3.06, 9.18, 10.85], [1.03, 5.04, 11.12], [3.15, 6.51, 11.29], [1.09, 2.62, 11.42], [1.05, 7.47, 12.56], [3.26, 1.7, 12.66], [1.19, 0.28, 13.02], [3.21, 4.32, 13.01], [1.08, 2.85, 13.83], [3.19, 6.9, 13.99], [1.08, 5.43, 14.24], [3.22, 9.59, 14.47], [1.09, 8.1, 15.04], [3.22, 2.45, 15.24], [1.1, 0.96, 15.61], [3.21, 5.06, 15.76], [1.08, 3.59, 16.33], [3.22, 7.7, 16.53], [1.08, 6.19, 16.87], [3.22, 0.55, 17.09], [1.08, 8.82, 17.63], [3.21, 3.19, 17.83], [1.08, 1.68, 18.19], [3.21, 5.8, 18.38], [1.08, 4.32, 18.92], [3.21, 8.43, 19.14], [1.08, 6.93, 19.47], [3.21, 1.28, 19.68], [1.08, 9.56, 20.25], [3.2, 3.92, 20.42], [1.07, 2.41, 20.76], [3.2, 6.51, 20.96], [1.07, 5.07, 21.52], [3.2, 9.19, 21.78], [7.46, 4.31, 2.21], [5.32, 0.19, 2.48], [7.45, 1.64, 3.03], [5.32, 7.29, 3.23], [7.45, 8.8, 3.57], [5.32, 4.69, 3.74], [7.45, 6.15, 4.31], [5.32, 2.05, 4.52], [7.45, 3.56, 4.85], [5.32, 9.19, 5.07], [7.45, 0.93, 5.6], [5.31, 6.56, 5.81], [7.44, 8.06, 6.17], [5.32, 3.95, 6.36], [7.44, 5.43, 6.91], [5.31, 1.32, 7.11], [7.45, 2.82, 7.45], [5.3, 8.46, 7.66], [7.44, 0.19, 8.21], [5.31, 5.83, 8.41], [7.44, 7.33, 8.75], [5.31, 3.22, 8.93], [7.44, 4.67, 9.5], [5.29, 0.57, 9.74], [7.46, 2.07, 10.01], [5.32, 7.71, 10.18], [7.44, 9.19, 11.0], [5.32, 5.08, 11.13], [7.46, 6.53, 11.32], [5.37, 2.65, 11.41], [5.32, 7.37, 12.59], [7.46, 1.74, 12.65], [5.35, 0.2, 12.83], [7.47, 4.34, 13.03], [5.35, 2.84, 13.82], [7.48, 6.94, 13.97], [5.35, 5.41, 14.26], [7.51, 9.57, 14.5], [5.36, 8.1, 15.05], [7.48, 2.45, 15.25], [5.36, 0.95, 15.59], [7.48, 5.06, 15.76], [5.34, 3.59, 16.33], [7.48, 7.69, 16.54], [5.34, 6.19, 16.87], [7.48, 0.55, 17.09], [5.34, 8.82, 17.63], [7.47, 3.19, 17.82], [5.34, 1.68, 18.18], [7.47, 5.8, 18.38], [5.34, 4.32, 18.92], [7.47, 8.43, 19.14], [5.34, 6.93, 19.47], [7.47, 1.28, 19.68], [5.34, 9.56, 20.26], [7.47, 3.92, 20.42], [5.33, 2.41, 20.76], [7.47, 6.51, 20.96], [5.33, 5.07, 21.52], [7.46, 9.19, 21.78], [3.96, 8.83, 12.6]], "top_of_the_easiest_route_A": [[3.2, 2.25, 0.56], [1.07, 8.08, 0.67], [3.2, 9.56, 0.87], [1.07, 5.43, 0.98], [3.2, 6.9, 1.82], [1.07, 2.8, 1.96], [1.07, 7.67, 22.03], [3.2, 2.03, 22.17], [1.07, 0.56, 23.01], [3.2, 4.69, 23.12], [1.07, 3.2, 23.32], [3.2, 7.13, 23.43], [7.46, 2.25, 0.56], [5.33, 8.08, 0.67], [7.46, 9.56, 0.87], [5.33, 5.43, 0.98], [7.46, 6.9, 1.82], [5.33, 2.8, 1.96], [5.33, 7.67, 22.03], [7.46, 2.03, 22.17], [5.33, 0.56, 23.01], [7.46, 4.69, 23.12], [5.33, 3.2, 23.32], [7.46, 7.13, 23.43], [3.2, 4.31, 2.21], [1.08, 0.19, 2.47], [3.21, 1.63, 3.03], [1.07, 7.28, 3.22], [3.21, 8.79, 3.56], [1.08, 4.68, 3.73], [3.21, 6.15, 4.31], [1.08, 2.05, 4.51], [3.21, 3.55, 4.84], [1.09, 9.19, 5.06], [3.21, 0.92, 5.6], [1.09, 6.55, 5.8], [3.22, 8.05, 6.16], [1.09, 3.94, 6.35], [3.22, 5.42, 6.89], [1.1, 1.31, 7.1], [3.23, 2.81, 7.44], [1.09, 8.46, 7.64], [3.23, 0.19, 8.17], [1.09, 5.8, 8.38], [3.24, 7.31, 8.74], [1.1, 3.21, 8.93], [3.23, 4.65, 9.46], [1.12, 0.51, 9.77], [3.2, 2.05, 10.04], [1.15, 7.64, 10.16], [3.28, 9.2, 10.88], [1.08, 5.04, 11.08], [3.22, 6.51, 11.34], [1.07, 2.62, 11.42], [0.98, 7.32, 12.61], [3.16, 1.72, 12.68], [0.99, 0.2, 12.95], [3.15, 4.35, 13.04], [1.03, 2.85, 13.84], [3.16, 6.95, 13.98], [1.03, 5.43, 14.28], [3.16, 9.56, 14.54], [1.03, 8.1, 15.06], [3.16, 2.46, 15.26], [1.03, 0.96, 15.61], [3.17, 5.06, 15.78], [1.04, 3.58, 16.34], [3.17, 7.7, 16.54], [1.04, 6.18, 16.89], [3.17, 0.56, 17.13], [1.04, 8.82, 17.64], [3.18, 3.19, 17.84], [1.04, 1.68, 18.2], [3.18, 5.8, 18.39], [1.05, 4.32, 18.93], [3.18, 8.43, 19.14], [1.05, 6.93, 19.48], [3.18, 1.28, 19.69], [1.05, 9.56, 20.26], [3.18, 3.92, 20.43], [1.06, 2.42, 20.77], [3.19, 6.51, 20.96], [1.06, 5.07, 21.52], [3.19, 9.19, 21.78], [7.47, 4.31, 2.21], [5.34, 0.19, 2.46], [7.47, 1.63, 3.02], [5.34, 7.28, 3.23], [7.48, 8.79, 3.56], [5.34, 4.68, 3.73], [7.48, 6.15, 4.31], [5.34, 2.05, 4.49], [7.48, 3.55, 4.84], [5.35, 9.18, 5.06], [7.49, 0.92, 5.58], [5.35, 6.55, 5.8], [7.48, 8.05, 6.16], [5.36, 3.95, 6.36], [7.48, 5.43, 6.9], [5.36, 1.31, 7.06], [7.5, 2.81, 7.43], [5.36, 8.45, 7.66], [7.52, 0.19, 8.19], [5.35, 5.82, 8.39], [7.5, 7.32, 8.74], [5.36, 3.2, 8.93], [7.49, 4.66, 9.45], [5.41, 0.64, 9.59], [7.52, 2.07, 10.01], [5.37, 7.7, 10.18], [7.34, 8.9, 11.86], [5.3, 4.99, 11.1], [7.42, 6.41, 11.31], [5.33, 2.59, 11.42], [5.31, 7.39, 12.58], [7.45, 1.69, 12.68], [5.26, 0.16, 13.13], [7.43, 4.3, 13.04], [5.3, 2.84, 13.84], [7.4, 6.94, 13.97], [5.29, 5.43, 14.27], [7.4, 9.59, 14.51], [5.3, 8.11, 15.04], [7.42, 2.46, 15.26], [5.3, 0.96, 15.63], [7.43, 5.05, 15.79], [5.3, 3.58, 16.34], [7.43, 7.7, 16.54], [5.3, 6.19, 16.88], [7.43, 0.56, 17.11], [5.31, 8.82, 17.63], [7.44, 3.19, 17.84], [5.31, 1.69, 18.22], [7.44, 5.81, 18.39], [5.31, 4.32, 18.93], [7.44, 8.43, 19.14], [5.31, 6.93, 19.47], [7.45, 1.28, 19.69], [5.32, 9.56, 20.26], [7.45, 3.92, 20.43], [5.32, 2.42, 20.76], [7.45, 6.51, 20.96], [5.32, 5.07, 21.52], [7.45, 9.19, 21.79], [1.13, 9.36, 11.24]]}, "run_times": ["search for forms and paths on the learned potential PET-MAD, 13 runs (96 to 145 atoms): 2 to 430 s each on 8 vCPUs (AMD EPYC, Intel Xeon).", "search for forms and paths on the learned potential PET-MAD (145 atoms): 1,871 s on 16 vCPUs (AMD EPYC).", "r²SCAN relaxations of forms, paths and saddles in the DFT code, 12 runs (144 to 145 atoms): 268 to 3,736 s each on 16 vCPUs (AMD EPYC, Intel Xeon).", "r²SCAN single point, with a search for lower electronic states, in the DFT code, 2 runs (97 to 144 atoms): 39 to 68 s each on one H100.", "PBEsol stresses of the perfect crystal, for its lattice, in the DFT code (2 atoms): 13 s on 16 vCPUs (AMD EPYC).", "PBEsol single point, with a search for lower electronic states, in the DFT code (144 atoms): 33 s on one H100.", "RPBE stresses of the perfect crystal, for its lattice, in the DFT code (2 atoms): 13 s on 16 vCPUs (AMD EPYC).", "RPBE single point, with a search for lower electronic states, in the DFT code, 2 runs (144 atoms): 29 to 34 s each on one H100.", "r²SCAN single point, with a search for lower electronic states, in the DFT code, 11 runs (97 to 145 atoms): 35 to 68 s each on one H200.", "PBEsol single point, with a search for lower electronic states, in the DFT code, 5 runs (144 to 145 atoms): 28 to 33 s each on one H200.", "RPBE single point, with a search for lower electronic states, in the DFT code, 4 runs (145 atoms): 33 to 36 s each on one H200.", "r²SCAN relaxations of forms, paths and saddles in the DFT code, 4 runs (96 to 97 atoms): 68 to 627 s each on 8 vCPUs (AMD EPYC).", "r²SCAN single point, with a search for lower electronic states, in the DFT code, 2 runs (96 atoms): 357 s each on 16 vCPUs (AMD EPYC).", "PBEsol single point, with a search for lower electronic states, in the DFT code, 4 runs (96 to 97 atoms): 311 to 386 s each on 8 vCPUs (AMD EPYC).", "RPBE single point, with a search for lower electronic states, in the DFT code, 4 runs (96 to 97 atoms): 366 to 413 s each on 8 vCPUs (AMD EPYC)."]}